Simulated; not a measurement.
{"material": "amorphous Ge₂₉As₂₄Se₃₄.₈S₁₂.₂", "family": "chalcogenide glasses", "design": {"Ge": 29, "As": 24, "Sb": 0, "Si": 0, "Ga": 0, "chalcogens": {"Se": 74, "S": 26}}, "nominal_atomic_percent": {"Ge": 29, "As": 24, "Se": 34.78, "S": 12.22}, "method": "One small cell of this glass, which a learned potential quenched from the melt. r²SCAN-D3 in the DFT code relaxed the atoms without spin, in a cell whose volume the potential had set, and HSE06 was run on the result. A gap lies between a cell's highest filled and lowest empty levels at Γ. The gap without tail states leaves about four orbitals per hundred atoms out of each band. The formation energy is from the elements' crystals, with no correction. The quench is many orders of magnitude faster than any real melt's, and the glass has no hydrogen or pores, so a deposited film may be denser or lighter. This composition may crystallise or unmix when it is really melted. In tests r²SCAN-D3 lowered the potential's resting cells by 20 to 75 meV/atom, so the potential's structures are approximate.", "check_against_measurements": "None of these values has been checked against measurements.", "atoms_in_the_cell": {"As": 18, "Ge": 23, "S": 10, "Se": 27}, "shows_crystalline_order": false, "formation_energy_ev_per_atom": -0.115, "r2scan_gap_ev": 0.601, "r2scan_gap_without_tail_states_ev": 1.563, "hse06_gap_ev": 0.971, "hse06_gap_without_tail_states_ev": 2.031, "relaxation": {"converged": true, "steps": 19, "energy_change_ev": -1.658, "largest_force_left_ev_per_angstrom": 0.041}, "structure_from_the_learned_potential": {"cubic_cell_side_angstrom": 12.99, "positions_angstrom": {"As": [[5.083, 5.325, 6.849], [12.681, 11.146, 12.278], [7.766, 2.15, 8.243], [3.444, 2.233, 5.814], [6.544, 3.025, 12.443], [6.725, 5.22, 8.76], [10.141, 3.255, 10.858], [0.785, 10.958, 2.709], [2.705, 4.32, 3.458], [9.489, 7.768, 4.688], [7.709, 9.417, 3.962], [12.646, 12.624, 1.328], [4.317, 3.192, 1.991], [3.902, 3.38, 7.923], [12.088, 5.594, 2.843], [9.018, 1.113, 10.153], [3.369, 0.952, 2.636], [8.272, 4.608, 11.537]], "Ge": [[4.48, 0.031, 6.166], [1.04, 4.591, 1.667], [1.568, 4.152, 8.05], [12.282, 11.31, 8.946], [4.213, 11.595, 0.054], [3.045, 6.637, 9.556], [1.341, 11.97, 6.177], [8.441, 6.982, 8.612], [10.614, 6.064, 0.793], [10.061, 4.657, 6.297], [12.392, 11.008, 4.888], [3.37, 6.519, 2.603], [1.702, 0.887, 0.779], [8.679, 8.672, 6.877], [7.259, 12.883, 7.288], [0.217, 7.703, 3.666], [9.026, 11.155, 6.729], [4.298, 8.755, 11.958], [7.204, 5.442, 2.303], [5.029, 5.639, 10.518], [1.143, 1.451, 6.166], [12.192, 4.31, 5.036], [10.588, 8.688, 11.023]], "S": [[5.563, 6.933, 12.283], [12.8, 2.189, 4.497], [11.601, 9.177, 9.082], [6.459, 0.314, 5.192], [4.645, 3.567, 11.316], [3.31, 9.674, 0.783], [9.147, 11.155, 4.44], [2.42, 8.063, 3.896], [1.211, 5.385, 9.852], [2.596, 8.599, 10.52]], "Se": [[12.545, 8.731, 5.736], [5.297, 12.753, 1.798], [8.819, 7.412, 1.302], [5.574, 7.2, 2.874], [3.682, 7.201, 7.334], [8.261, 5.72, 4.862], [1.595, 11.198, 8.407], [2.772, 0.035, 11.836], [6.481, 9.169, 6.028], [5.144, 12.372, 8.338], [11.779, 6.778, 11.828], [0.265, 2.197, 8.245], [11.111, 12.37, 7.15], [10.514, 5.819, 8.353], [12.197, 12.898, 10.707], [8.298, 8.311, 10.545], [9.823, 3.726, 0.318], [10.369, 10.503, 12.5], [6.109, 3.323, 3.486], [9.481, 2.378, 6.621], [6.993, 0.893, 11.416], [12.415, 9.152, 1.95], [0.783, 2.951, 12.985], [5.684, 10.617, 11.454], [2.197, 6.357, 0.535], [0.931, 5.488, 6.18], [3.368, 11.217, 5.146]]}}, "structure_relaxed_by_dft": {"cubic_cell_side_angstrom": 12.99, "positions_angstrom": {"As": [[5.022, 5.265, 6.869], [12.629, 11.277, 12.386], [7.658, 2.178, 8.005], [3.312, 2.153, 5.849], [6.678, 2.757, 12.464], [6.72, 5.183, 8.738], [10.013, 4.029, 10.663], [1.035, 10.936, 2.633], [2.749, 4.148, 3.49], [9.262, 7.963, 4.411], [7.359, 9.62, 4.021], [12.708, 12.67, 1.432], [4.435, 3.125, 2.056], [3.76, 3.328, 7.93], [12.357, 5.612, 2.742], [9.386, 1.762, 9.742], [3.492, 0.907, 2.612], [8.131, 4.72, 12.095]], "Ge": [[4.3, 12.985, 6.42], [1.302, 4.525, 1.584], [1.468, 4.203, 7.967], [12.166, 11.46, 9.068], [4.371, 11.562, 12.981], [3.064, 6.617, 9.614], [0.969, 11.881, 6.01], [8.366, 7.038, 8.593], [10.705, 6.191, 0.885], [9.841, 4.619, 6.012], [12.18, 11.078, 4.425], [3.494, 6.334, 2.674], [1.78, 0.858, 0.743], [8.514, 8.626, 6.76], [7.125, 12.773, 7.424], [0.377, 7.812, 3.521], [8.915, 11.071, 6.908], [4.456, 8.767, 11.949], [7.199, 4.941, 2.494], [5.099, 5.566, 10.549], [0.971, 1.412, 6.165], [12.119, 4.31, 4.929], [10.621, 8.75, 11.237]], "S": [[5.64, 6.902, 12.26], [12.661, 2.203, 4.424], [11.814, 9.252, 9.414], [6.267, 0.084, 5.372], [4.822, 3.468, 11.307], [3.524, 9.646, 0.788], [8.919, 11.203, 4.635], [2.558, 7.871, 3.987], [1.16, 5.462, 9.785], [2.699, 8.568, 10.583]], "Se": [[12.455, 8.792, 5.438], [5.411, 12.766, 1.71], [8.925, 7.482, 1.383], [5.726, 6.971, 2.744], [3.627, 7.137, 7.387], [8.051, 5.861, 4.893], [1.396, 11.359, 8.3], [2.805, 12.902, 11.802], [6.259, 9.117, 6.094], [5.068, 12.416, 8.599], [11.973, 6.895, 12.0], [0.038, 2.351, 8.162], [10.863, 12.4, 7.323], [10.34, 5.658, 8.134], [12.051, 0.029, 10.856], [8.441, 7.921, 10.815], [10.028, 3.775, 0.255], [10.33, 10.528, 12.724], [6.059, 3.157, 3.807], [9.129, 2.367, 6.118], [7.876, 0.971, 11.397], [12.954, 9.039, 1.596], [0.805, 2.934, 12.908], [5.933, 10.579, 11.486], [2.45, 6.277, 0.511], [0.769, 5.554, 6.098], [3.172, 11.288, 5.27]]}}, "run_times": ["a learned potential's quench at 0.5 K/ps in LAMMPS, 4 melts to a run, 4 runs (400 atoms): 6,341 to 9,045 s each on 4 vCPUs (AMD EPYC).", "a learned potential's quench of 6 small cells in LAMMPS (83 atoms): 241 s on 4 vCPUs (AMD EPYC).", "r²SCAN-D3 relaxation, 6 runs (78 to 83 atoms): 117 to 665 s each on 16 vCPUs (AMD EPYC, Intel Xeon).", "r²SCAN-D3 single point, 6 runs (78 to 83 atoms): 10 to 26 s each on 16 vCPUs (AMD EPYC, Intel Xeon).", "HSE06 single point, 6 runs (78 to 83 atoms): 27 to 89 s each on 16 vCPUs (AMD EPYC, Intel Xeon)."]}